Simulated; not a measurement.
{"formula": "IrPd5", "space_group": "Cmmm", "property": "plasma frequency and Fermi velocity", "method": {"name": "r²SCAN", "program": "The DFT code and BoltzTraP2 26.3.1", "known_error": "In our tests on 28 metals, its plasma frequencies missed the measured ones by 13% in the median and were mostly too high, most of all in the magnets Fe and FeSn, at 1.7 and 2.6 times the measured."}, "notes": ["BoltzTraP2 interpolated the bands from 2508 irreducible k-points. The sums over the Fermi surface are at 300 K, without spin–orbit coupling. The plasma frequency is Drude's, unscreened. All electrons are taken to have one mean free path λ, which isn't calculated. Correlations that make electrons heavier are left out.", "These are the figures of the magnetic order that is given, and can change much with that order.", "The remaining notes are on the crystal's structure and ground state.", "The magnetic orders were compared without spin–orbit coupling, which is strong on Ir, and can change which is lowest."], "caution": "The crystal's structure or ground state is in some doubt; see the notes after the results.", "values": {"plasma_frequency_eV": 5.24, "rms_fermi_velocity_1e5_m_per_s": 3.19, "resistivity_times_mean_free_path_1e-16_ohm_m2": 6.95, "lowest_plasma_frequency_eV": 4.74, "highest_plasma_frequency_eV": 5.6, "resistivity_times_mean_free_path_along_best_axis_1e-16_ohm_m2": 5.96, "resistivity_times_mean_free_path_along_worst_axis_1e-16_ohm_m2": 8.57, "spin_polarisation_of_current_percent": -1}, "structure": {"cell": {"a": 3.913, "b": 11.666, "c": 3.886}, "sites": [["Ir", "2a", 0, 0, 0], ["Pd", "2c", 0.5, 0, 0.5], ["Pd", "4i", 0, 0.3355, 0], ["Pd", "4j", 0, 0.164, 0.5]], "relaxed_in": "r²SCAN", "starting_structure": "a guess, made by putting other elements into a known structure and scaling its cell"}, "ground_state": {"method": "r²SCAN", "program": "dft", "energy_above_hull_meV_per_atom": 100, "magnetic_order": "ferromagnetic", "kind_of_order_is_decided_in_this_method": false}, "notes_on_the_results": {"notes": ["The plasma frequency is 5.60 eV along a, 5.33 along c and 4.74 along b, with a root mean square of 5.24.", "The resistivity times λ is 5.96 × 10⁻¹⁶ Ω m² along a, 6.78 along c and 8.57 along b, with a harmonic mean of 6.95.", "The mean plasma frequency is 3.68 eV for the majority spin and 3.72 eV for the minority spin, which add in squares. In these sums the two spins have 0.74 and 0.78 states per eV and atom, with root-mean-square velocities of 3.21 and 3.18 × 10⁵ m/s. With one relaxation time, the current's spin polarisation is 1%, in favour of the minority spin.", "The remaining notes are on the crystal's structure and ground state.", "The magnetic order is undecided, since the lowest states are too close to rank with confidence. DFT often gives a metal weak moments that the real one lacks, so this one's may not be real.", "Spin–orbit coupling takes the ground state's largest spin moment from 0.62 to 0.22 μB."]}, "run_times": {"this_property": ["r²SCAN single point with band energies, 11 runs (6 atoms, 972 k-points, spin-polarised): from 16 s (bands at 149 k-points) to 27 s (bands at 320 k-points) on 16 vCPUs (AMD EPYC), summing to 4.1 min.", "BoltzTraP2, band interpolation and Boltzmann transport, 4 runs (6 atoms): from 19 s (17 bands, 149 irreducible k-points) to 63 s (18 bands, 2,508 irreducible k-points) on 4 vCPUs (AMD EPYC), summing to 2.2 min.", "Together these used 74 vCPU-minutes."]}}